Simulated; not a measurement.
{"formula": "Sc5Mn2C7", "space_group": "Cmmm", "property": "magnetocrystalline anisotropy and orbital moments", "method": {"name": "r²SCAN with spin–orbit coupling, in the projected form, by second variation, summed by tetrahedra", "program": "dft", "known_error": "On 20 ferromagnetic metals in our tests, given their measured structures and orders, it had the measured easy direction for 16 and the anisotropy constant within a factor of two for 10, but another order can reverse its sign. r²SCAN has no unique form for spins that can tilt. On 60 random magnets with small cells, in the DFT code but with smearing, older PAW data and coarser k-meshes, the spin–orbit part in its multicollinear form, which we trust less, differed from the projected form's by a median of 21%, and had the other sign for 6. In the projected form, second variation came within 10% of self-consistent runs for 56 of the 58 of those that had both."}, "notes": ["The anisotropy is for 0 K, and includes the dipolar energy. We haven't tested the orbital moments against measurements.", "An element's sites are numbered as they come in the structure.", "The remaining notes are on the crystal's structure and ground state.", "r²SCAN can give a metal moments that are too large, or that the real one lacks, and can choose the wrong order."], "values": {"anisotropy_constant_MJ_per_m3": 0.069, "anisotropy_energy_meV_per_magnetic_atom": 0.035, "easy_axis": "b", "hard_axis": "a", "direction_is_clear_of_the_k_point_error": true, "orbital_moments_μB": {"spins along b": {"Mn": -0.003}, "spins along c": {"Mn": 0.002}}}, "structure": {"cell": {"a": 7.55, "b": 13.481, "c": 3.241}, "sites": [["Sc", "2a", 0, 0, 0], ["Sc", "8q", 0.213, 0.3688, 0.5], ["Mn", "4i", 0, 0.2116, 0], ["C", "2b", 0.5, 0, 0], ["C", "4e", 0.25, 0.25, 0], ["C", "4g", 0.3228, 0, 0], ["C", "4j", 0, 0.1225, 0.5]], "relaxed_in": "r²SCAN", "starting_structure": "a guess, made by putting other elements into another crystal's structure, and relaxing or resizing it with learned potentials"}, "ground_state": {"method": "r²SCAN", "program": "dft", "energy_above_hull_meV_per_atom": 19, "magnetic_order": "antiferromagnetic"}, "notes_on_the_results": {"notes": ["In the calculated order, spins are parallel out to 3.24 Å, and opposed in all of the Mn–Mn pairs at 3.91 Å and in all at 5.08 Å. The real crystal's pattern can be another.", "Spin–orbit coupling is added to the collinear state by second variation. In r²SCAN the spin moments within atomic spheres are Mn ±2.02, C4 ±0.11 μB.", "The easiest direction is b. Spins along c cost 0.0355 meV per magnetic atom more, and along a, the hardest, 0.1689. The barrier between the first two is K = 0.069 MJ/m³, to within about 0.001 from the k-points and how they are summed.", "In meV per magnetic atom, the energy along c less that along b is made of +0.055 from spin–orbit coupling in second variation with smearing, +0.000 from removing the smearing and −0.019 from the dipolar fields between the atoms (without a sample's shape). Half the change in each element's spin–orbit energy is Sc +0.006, Mn +0.048, C +0.000. That splits what two elements cause together equally between them, and would add up to the first part if second order were exact.", "Orbital moments are means over a site's atoms, projected on orthogonalised (Löwdin) atomic orbitals, in second variation, and positive where parallel to the atom's spin.", "The dipolar part is summed over the spin density of the run without spin–orbit coupling. It leaves out each atom's field on itself, taking an atom to be all the points that lie nearest to it. With touching spheres as the atoms, it would be −0.016 meV per magnetic atom, in place of −0.019.", "In its projected form, r²SCAN sees the spin density only along the direction that is being tested, so a tilt of the spins away from that direction has no exchange field.", "The finest k-mesh has 2,048 points. The directions' energies are summed on it by tetrahedra, which have no smearing but converge more slowly with the k-mesh. The density, the spin and orbital moments and the elements' shares have a Gaussian smearing of 0.1 eV. The PAW data and the cutoff, of 528 eV, are the defaults of the DFT code."]}, "run_times": {"this_property": ["r²SCAN single point (14 atoms, 256 k-points, spin-polarised): 54 s on 4 vCPUs (Intel Xeon).", "NumPy and SciPy, dipolar sum over the spin density: 9 s on 4 vCPUs (Intel Xeon).", "r²SCAN single point with force-theorem magnetic anisotropy, continued from the converged state, 2 runs (14 atoms, 256 k-points, spin-polarised): 2.5 min and 10 min (2,048-point k-mesh for the non-self-consistent bands) on 4 vCPUs (Intel Xeon).", "Together these used 56 vCPU-minutes."]}}